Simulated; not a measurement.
{"material": "P4/nmm SrHBr(001) on Pbcm CaNb₂O₄(100)", "family": "junctions of semiconductors and insulators", "design": {"substrate": "CaNb2O4", "film": "SrHBr", "fit": 1}, "method": "One abrupt interface between two stoichiometric slabs in vacuum, at 0 K, with the film strained to the substrate. Indices are on the axes of each space group's standard setting. Each crystal was relaxed beforehand in r²SCAN+rVV10 in VASP. The learned potential PET-MAD ranked its faces and endings, and with D3 chose the arrangement, and but for magnetic metals and some other magnets set the film's thinning and inner displacements and each slab's far face, which DFT holds as they are. r²SCAN+rVV10 in our DFT code (PAW, 480 eV, dipole correction) relaxed up to 6 Å on each side of the interface, and the same atoms of each slab alone, for up to three pairs of endings. The values are those of the pair with the highest work of separation less the cost of its two cuts, which is the potential's less what the bare slabs gain in DFT. Band edges are those of the unstrained bulk crystals in HSE06, plus any spin–orbit shift from r²SCAN in VASP, lined up by the atoms' potentials in each slab's middle, and followed to the interface along any field there.", "check_against_measurements": {"summary": "The valence offsets were compared with published measurements on 103 pairs, whatever face was measured, and the conduction offsets on 40, many of them derived from measured gaps. They were 0.91 and 0.93 eV off (root mean square). Half of the valence offsets were within 0.38 eV, but 19 missed by over 1 eV, and the worst by 3.9 eV. Sorted afterwards, those with a face that is said to be made neutral by a partly filled plane, or with a warning of a field, did no better than predicting no change, and those with a gap of over 6 eV were about 1.2 eV off. The work and the dipole are unchecked. About a fifth of the library was added after this comparison: most of its magnets, ordered alloys and semimetals, every crystal of over 24 atoms, and those with Pr, Nd or a noble gas.", "properties": {"valence offset": {"bar": "missed, with a mean error in a change of 0.92 eV, against a bar of 0.35 and 1.76 for predicting no change", "least_change_taken_as_resolved": "0.95 eV"}, "conduction offset": {"bar": "missed, with a mean error in a change of 0.70 eV, against a bar of 0.35 and 1.42 for predicting no change", "least_change_taken_as_resolved": "0.95 eV"}}}, "warnings": ["Only those faces of CaNb₂O₄ that have small cells were tried, so it may have one of lower energy.", "Nothing tests how far the two crystals would react in time, or whether this interface could be grown. Other faces, endings or oxygen contents can give very different values."], "caution": "Some of these results are doubtful; see the notes after them.", "substrate": {"formula": "CaNb2O4", "space_group": "Pbcm", "lattice_lengths_A": [5.048, 11.88, 5.831], "face": "(100)", "cells_in_the_ending": 1, "outer_planes_before_relaxing": "Nb₂, O₄ at 0.8 Å, Ca₂Nb₂ at 2.4 Å (the cut goes through a plane of O₈, and leaves it partly filled, with O₄)", "on_the_relaxed_bare_face": "each element's outermost atom lies at a depth of 0.0 Å for Nb, 0.7 Å for O and 2.3 Å for Ca", "hse06_gap_eV": 2.09, "r2scan_rvv10_gap_without_spin_orbit_coupling_eV": 1.5, "spin_orbit_coupling_included": true, "bare_ionisation_energy_eV": 4.18, "bare_electron_affinity_eV": 2.08}, "film": {"formula": "SrHBr", "space_group": "P4/nmm", "lattice_lengths_A": [4.213, 4.213, 7.243], "face": "(001)", "cells_in_the_ending": 1, "outer_planes_before_relaxing": "Br, Sr at 1.2 Å, H₂ at 2.5 Å", "on_the_relaxed_bare_face": "each element's outermost atom lies at a depth of 0.0 Å for Br, 1.3 Å for Sr and 2.6 Å for H", "note": "The lattice lengths are the unstrained crystal's, and the bare levels the strained film's.", "hse06_gap_eV": 4.78, "r2scan_rvv10_gap_without_spin_orbit_coupling_eV": 4.16, "spin_orbit_coupling_included": true, "bare_ionisation_energy_eV": 6.97, "bare_electron_affinity_eV": 2.19}, "fit": "4 cells of SrHBr(001) on 1 of CaNb₂O₄(100), with [110] along [001], in 69.3 Å² and 212 atoms; the film is strained by −0.3% and −2.1% in the plane and +1.8% along its normal", "values": {"valence_offset_eV": -3.0, "conduction_offset_eV": -0.31, "work_of_separation_J_per_m2": 0.33, "shortest_distance_across_A": 2.8, "interface_dipole_eV": -0.2, "alignment": "staggered (type II), with the lower conduction edge in SrHBr and the higher valence edge in CaNb₂O₄"}, "standard_errors": {}, "definitions": {"valence_offset_eV": "The film's valence edge less the substrate's.", "conduction_offset_eV": "The film's conduction edge less the substrate's.", "work_of_separation_J_per_m2": "The energy to part the interface into two relaxed slabs, with the film still strained.", "shortest_distance_across_A": "The shortest distance between an atom of the substrate and one of the film.", "interface_dipole_eV": "How far joining raises the film's levels against the substrate's, from where a common vacuum level puts them."}, "search": ["the learned potential PET-MAD, with D3's dispersion, relaxed 32 placings of 2 pairs of endings, and has a work of separation of 0.50 J/m² for this one", "CaNb₂O₄ ends, before relaxing and in one cell of its face, in Nb₂, O₄ at 0.8 Å, Ca₂Nb₂ at 2.4 Å (the cut goes through a plane of O₈, and leaves it partly filled, with O₄)", "SrHBr ends, before relaxing and in one cell of its face, in Br, Sr at 1.2 Å, H₂ at 2.5 Å"], "other_endings": ["in the same DFT with CaNb₂O₄ ending in Nb₂, O₄ at 0.8 Å, Ca₂ at 1.8 Å, Nb₂ at 2.5 Å (the cut goes through a plane of O₈, and leaves it partly filled, with O₄), which ranks 0.18 J/m² behind: valence offset −3.53 eV, conduction offset −0.84 eV, dipole +0.13 eV and work of separation 0.38 J/m², with a bare ionisation energy of 3.31 eV for CaNb₂O₄ and Br–Nb nearest across (its joined cell's furthest atom, of Br, moved 0.37 Å; less sure, for a field in a slab and states deep in a bare slab's gap)"], "bonding": "shortest distance across 2.80 Å (Br–Nb, the film's atom first); contacts within 1.17 times their covalent radii and 0.7 Å of both atoms' shortest: Br–Nb 2.9 per nm² at 2.80 Å", "structure": {"cell_A": [[5.831, 0.0, 0.0], [0.0, 11.88, 0.0], [0.0, 0.0, 64.0]], "symbols": "Nb Nb O O O O Ca Ca Nb Nb O O O O O O O O Nb Nb Ca Ca Nb Nb O O O O O O O O Nb Nb Ca Ca Nb Nb O O O O O O O O Nb Nb Ca Ca Nb Nb O O O O O O O O Nb Nb Ca Ca Nb Nb O O O O O O O O Nb Nb Ca Ca Nb Nb O O O O O O O O Nb Nb Ca Ca Nb Nb O O O O O O O O Nb Nb Ca Ca Nb Nb O O O O O O O O Nb Nb Ca Ca Nb Nb O O O O O O O O Nb Nb Ca Ca O O O O Nb Nb Br Sr H H Sr Br Br Sr H H Sr Br Br Sr H H Sr Br Br Sr H H Sr Br Br Sr H H Sr Br Br Sr H H Sr Br Br Sr H H Sr Br Br Sr H H Sr Br Br Sr H H Sr Br Br Sr H H Sr Br Br Sr H H Sr Br Br Sr H H Sr Br", "substrate_atoms": 140, "positions_from_the_learned_potential_A": [[0.0, 8.91, 7.66], [2.92, 8.91, 7.65], [4.37, 7.62, 8.3], [1.46, 10.2, 8.3], [4.37, 10.25, 8.32], [1.46, 7.57, 8.32], [4.37, 0.11, 9.97], [1.46, 5.83, 9.97], [4.37, 8.88, 10.04], [1.46, 8.94, 10.04], [2.9, 1.63, 10.88], [0.01, 1.63, 10.88], [2.92, 4.32, 10.87], [5.82, 4.31, 10.87], [2.94, 10.24, 10.86], [5.81, 10.24, 10.86], [2.89, 7.58, 10.86], [0.02, 7.58, 10.86], [1.46, 3.02, 11.64], [4.37, 2.92, 11.64], [1.46, 11.85, 11.81], [4.37, 5.97, 11.81], [5.83, 8.91, 12.58], [2.91, 8.91, 12.58], [1.46, 1.71, 13.3], [4.37, 4.23, 13.29], [1.46, 4.27, 13.31], [4.38, 1.67, 13.31], [4.37, 7.6, 13.4], [1.46, 10.22, 13.4], [4.37, 10.18, 13.41], [1.46, 7.64, 13.41], [0.0, 2.97, 14.14], [2.92, 2.97, 14.14], [4.37, 0.04, 14.91], [1.46, 5.9, 14.91], [4.37, 8.87, 15.07], [1.46, 8.95, 15.07], [2.89, 1.64, 15.84], [0.03, 1.64, 15.84], [2.94, 4.3, 15.84], [5.8, 4.3, 15.84], [2.94, 10.24, 15.92], [5.8, 10.24, 15.92], [2.89, 7.58, 15.92], [0.03, 7.58, 15.92], [1.46, 3.01, 16.68], [4.37, 2.93, 16.68], [1.46, 11.84, 16.84], [4.37, 5.98, 16.84], [0.0, 8.91, 17.61], [2.92, 8.91, 17.61], [1.46, 1.7, 18.33], [4.37, 4.24, 18.33], [1.46, 4.28, 18.36], [4.37, 1.66, 18.36], [4.37, 7.6, 18.44], [1.46, 10.22, 18.44], [4.37, 10.18, 18.47], [1.46, 7.64, 18.47], [0.0, 2.97, 19.19], [2.92, 2.97, 19.19], [4.37, 0.04, 19.96], [1.46, 5.9, 19.96], [4.37, 8.87, 20.12], [1.46, 8.95, 20.12], [2.89, 1.64, 20.89], [0.03, 1.64, 20.89], [2.94, 4.3, 20.89], [5.8, 4.3, 20.89], [2.94, 10.24, 20.96], [5.8, 10.24, 20.96], [2.89, 7.58, 20.96], [0.03, 7.58, 20.96], [1.46, 3.01, 21.73], [4.37, 2.93, 21.73], [1.46, 11.84, 21.89], [4.37, 5.98, 21.89], [0.0, 8.91, 22.66], [2.92, 8.91, 22.66], [1.46, 1.7, 23.38], [4.37, 4.24, 23.38], [1.46, 4.28, 23.41], [4.37, 1.66, 23.41], [4.37, 7.6, 23.49], [1.46, 10.22, 23.49], [4.37, 10.18, 23.52], [1.46, 7.64, 23.52], [0.0, 2.97, 24.24], [2.92, 2.97, 24.24], [4.37, 0.04, 25.01], [1.46, 5.9, 25.01], [4.37, 8.87, 25.17], [1.46, 8.95, 25.17], [2.89, 1.64, 25.93], [0.03, 1.64, 25.93], [2.94, 4.3, 25.93], [5.8, 4.3, 25.93], [2.94, 10.24, 26.01], [5.8, 10.24, 26.01], [2.89, 7.58, 26.01], [0.03, 7.58, 26.01], [1.46, 3.01, 26.78], [4.37, 2.93, 26.78], [1.46, 11.84, 26.94], [4.37, 5.98, 26.94], [0.0, 8.91, 27.71], [2.92, 8.91, 27.71], [1.46, 1.7, 28.43], [4.38, 4.24, 28.43], [1.46, 4.28, 28.45], [4.38, 1.66, 28.44], [4.37, 7.61, 28.54], [1.46, 10.21, 28.54], [4.37, 10.17, 28.56], [1.46, 7.65, 28.55], [0.0, 2.97, 29.26], [2.92, 2.97, 29.26], [4.37, 0.03, 30.04], [1.46, 5.91, 30.05], [4.37, 8.86, 30.21], [1.46, 8.96, 30.21], [2.9, 1.64, 30.96], [0.03, 1.64, 30.96], [2.95, 4.31, 30.96], [5.81, 4.31, 30.97], [2.92, 10.25, 30.98], [5.82, 10.25, 30.98], [2.91, 7.57, 30.98], [0.01, 7.57, 30.98], [1.47, 3.0, 31.79], [4.38, 2.94, 31.79], [1.45, 11.77, 31.92], [4.36, 6.05, 31.92], [1.42, 1.68, 33.44], [4.34, 4.26, 33.45], [1.51, 4.21, 33.47], [4.43, 1.73, 33.47], [0.01, 2.99, 34.24], [2.93, 2.95, 34.23], [0.14, 1.48, 56.35], [0.14, 10.39, 55.04], [4.51, 11.87, 53.68], [1.59, 11.87, 53.68], [0.13, 1.48, 52.31], [0.14, 10.38, 51.1], [0.13, 1.48, 48.88], [0.13, 10.39, 47.69], [4.5, 11.87, 46.3], [1.59, 11.87, 46.3], [0.13, 1.47, 44.92], [0.14, 10.38, 43.72], [0.13, 1.48, 41.51], [0.13, 10.39, 40.36], [4.49, 11.84, 38.94], [1.59, 11.84, 38.94], [0.13, 1.46, 37.63], [0.15, 10.38, 36.2], [0.14, 7.42, 56.35], [0.14, 4.45, 55.04], [4.51, 5.93, 53.68], [1.59, 5.93, 53.68], [0.13, 7.42, 52.31], [0.14, 4.44, 51.1], [0.13, 7.42, 48.88], [0.13, 4.45, 47.69], [4.5, 5.93, 46.3], [1.59, 5.93, 46.3], [0.13, 7.41, 44.92], [0.14, 4.44, 43.72], [0.13, 7.42, 41.51], [0.13, 4.45, 40.34], [4.51, 5.96, 38.95], [1.58, 5.96, 38.94], [0.14, 7.48, 37.6], [0.12, 4.53, 36.45], [3.05, 4.45, 56.35], [3.05, 1.48, 55.04], [1.59, 2.96, 53.68], [4.5, 2.96, 53.68], [3.05, 4.45, 52.31], [3.05, 1.47, 51.1], [3.05, 4.45, 48.88], [3.05, 1.48, 47.69], [1.59, 2.96, 46.3], [4.51, 2.96, 46.3], [3.05, 4.44, 44.92], [3.05, 1.47, 43.72], [3.05, 4.45, 41.51], [3.05, 1.47, 40.34], [1.59, 2.96, 38.94], [4.5, 2.96, 38.94], [3.05, 4.47, 37.63], [3.03, 1.4, 36.44], [3.05, 10.39, 56.35], [3.05, 7.42, 55.04], [1.59, 8.9, 53.68], [4.5, 8.9, 53.68], [3.05, 10.39, 52.31], [3.05, 7.41, 51.1], [3.05, 10.39, 48.88], [3.05, 7.42, 47.69], [1.59, 8.9, 46.3], [4.51, 8.9, 46.3], [3.05, 10.38, 44.92], [3.05, 7.41, 43.72], [3.05, 10.39, 41.51], [3.05, 7.41, 40.36], [1.59, 8.9, 38.95], [4.5, 8.9, 38.94], [3.05, 10.33, 37.6], [3.06, 7.42, 36.21]], "relaxed_positions_A": [[0.0, 8.91, 7.66], [2.92, 8.91, 7.65], [4.37, 7.62, 8.3], [1.46, 10.2, 8.3], [4.37, 10.25, 8.32], [1.46, 7.57, 8.32], [4.37, 0.11, 9.97], [1.46, 5.83, 9.97], [4.37, 8.88, 10.04], [1.46, 8.94, 10.04], [2.9, 1.63, 10.88], [0.01, 1.63, 10.88], [2.92, 4.32, 10.87], [5.82, 4.31, 10.87], [2.94, 10.24, 10.86], [5.81, 10.24, 10.86], [2.89, 7.58, 10.86], [0.02, 7.58, 10.86], [1.46, 3.02, 11.64], [4.37, 2.92, 11.64], [1.46, 11.85, 11.81], [4.37, 5.97, 11.81], [5.83, 8.91, 12.58], [2.91, 8.91, 12.58], [1.46, 1.71, 13.3], [4.37, 4.23, 13.29], [1.46, 4.27, 13.31], [4.38, 1.67, 13.31], [4.37, 7.6, 13.4], [1.46, 10.22, 13.4], [4.37, 10.18, 13.41], [1.46, 7.64, 13.41], [0.0, 2.97, 14.14], [2.92, 2.97, 14.14], [4.37, 0.04, 14.91], [1.46, 5.9, 14.91], [4.37, 8.87, 15.07], [1.46, 8.95, 15.07], [2.89, 1.64, 15.84], [0.03, 1.64, 15.84], [2.94, 4.3, 15.84], [5.8, 4.3, 15.84], [2.94, 10.24, 15.92], [5.8, 10.24, 15.92], [2.89, 7.58, 15.92], [0.03, 7.58, 15.92], [1.46, 3.01, 16.68], [4.37, 2.93, 16.68], [1.46, 11.84, 16.84], [4.37, 5.98, 16.84], [0.0, 8.91, 17.61], [2.92, 8.91, 17.61], [1.46, 1.7, 18.33], [4.37, 4.24, 18.33], [1.46, 4.28, 18.36], [4.37, 1.66, 18.36], [4.37, 7.6, 18.44], [1.46, 10.22, 18.44], [4.37, 10.18, 18.47], [1.46, 7.64, 18.47], [0.0, 2.97, 19.19], [2.92, 2.97, 19.19], [4.37, 0.04, 19.96], [1.46, 5.9, 19.96], [4.37, 8.87, 20.12], [1.46, 8.95, 20.12], [2.89, 1.64, 20.89], [0.03, 1.64, 20.89], [2.94, 4.3, 20.89], [5.8, 4.3, 20.89], [2.94, 10.24, 20.96], [5.8, 10.24, 20.96], [2.89, 7.58, 20.96], [0.03, 7.58, 20.96], [1.46, 3.01, 21.73], [4.37, 2.93, 21.73], [1.46, 11.84, 21.89], [4.37, 5.98, 21.89], [0.0, 8.91, 22.66], [2.92, 8.91, 22.66], [1.46, 1.7, 23.38], [4.37, 4.24, 23.38], [1.46, 4.28, 23.41], [4.37, 1.66, 23.41], [4.37, 7.6, 23.49], [1.46, 10.22, 23.49], [4.37, 10.18, 23.52], [1.46, 7.64, 23.52], [0.0, 2.97, 24.24], [2.92, 2.97, 24.24], [4.37, 0.04, 25.01], [1.46, 5.9, 25.01], [4.37, 8.87, 25.17], [1.46, 8.95, 25.17], [2.89, 1.64, 25.93], [0.03, 1.64, 25.93], [2.94, 4.3, 25.93], [5.8, 4.3, 25.93], [2.94, 10.24, 26.01], [5.8, 10.24, 26.01], [2.89, 7.58, 26.01], [0.03, 7.58, 26.01], [1.46, 3.01, 26.78], [4.37, 2.93, 26.78], [1.46, 11.84, 26.94], [4.37, 5.98, 26.94], [0.0, 8.91, 27.71], [2.92, 8.91, 27.71], [1.45, 1.7, 28.42], [4.37, 4.24, 28.42], [1.45, 4.28, 28.45], [4.37, 1.66, 28.45], [4.37, 7.63, 28.54], [1.46, 10.19, 28.54], [4.37, 10.15, 28.58], [1.46, 7.67, 28.58], [-0.0, 2.97, 29.27], [2.91, 2.97, 29.27], [4.36, 0.03, 30.05], [1.45, 5.91, 30.05], [4.37, 8.87, 30.24], [1.45, 8.95, 30.24], [2.88, 1.63, 30.95], [0.02, 1.63, 30.95], [2.94, 4.31, 30.95], [5.79, 4.31, 30.95], [2.91, 10.24, 30.98], [5.82, 10.24, 30.98], [2.9, 7.58, 30.98], [-0.0, 7.58, 30.98], [1.45, 3.0, 31.8], [4.37, 2.94, 31.8], [1.44, 11.8, 31.9], [4.36, 6.02, 31.9], [1.42, 1.65, 33.42], [4.34, 4.28, 33.42], [1.48, 4.22, 33.49], [4.4, 1.72, 33.48], [-0.01, 2.98, 34.22], [2.9, 2.96, 34.22], [0.26, 1.48, 56.39], [0.26, 10.39, 55.08], [4.63, 11.88, 53.72], [1.71, 11.87, 53.72], [0.25, 1.48, 52.35], [0.26, 10.39, 51.14], [0.26, 1.48, 48.92], [0.26, 10.39, 47.73], [4.63, 11.88, 46.34], [1.71, 11.87, 46.34], [0.26, 1.48, 44.96], [0.26, 10.39, 43.77], [0.26, 1.48, 41.55], [0.25, 10.4, 40.39], [4.63, 11.85, 38.99], [1.71, 11.86, 39.0], [0.28, 1.46, 37.59], [0.26, 10.35, 36.29], [0.26, 7.42, 56.39], [0.26, 4.45, 55.08], [4.63, 5.94, 53.72], [1.71, 5.93, 53.72], [0.25, 7.42, 52.35], [0.26, 4.45, 51.14], [0.26, 7.42, 48.92], [0.26, 4.45, 47.73], [4.63, 5.94, 46.34], [1.71, 5.93, 46.34], [0.26, 7.42, 44.96], [0.26, 4.45, 43.77], [0.26, 7.42, 41.55], [0.26, 4.45, 40.34], [4.62, 5.95, 39.0], [1.72, 5.96, 38.99], [0.25, 7.49, 37.66], [0.25, 4.73, 36.38], [3.17, 4.45, 56.39], [3.17, 1.48, 55.08], [1.72, 2.97, 53.72], [4.63, 2.96, 53.72], [3.17, 4.45, 52.35], [3.17, 1.48, 51.14], [3.17, 4.45, 48.92], [3.17, 1.48, 47.73], [1.71, 2.97, 46.34], [4.63, 2.96, 46.34], [3.17, 4.45, 44.96], [3.17, 1.48, 43.77], [3.17, 4.45, 41.55], [3.17, 1.48, 40.34], [1.72, 2.97, 38.94], [4.64, 2.96, 38.94], [3.2, 4.47, 37.59], [3.17, 1.2, 36.38], [3.17, 10.39, 56.39], [3.17, 7.42, 55.08], [1.72, 8.91, 53.72], [4.63, 8.9, 53.72], [3.17, 10.39, 52.35], [3.17, 7.42, 51.14], [3.17, 10.39, 48.92], [3.17, 7.42, 47.73], [1.71, 8.91, 46.34], [4.63, 8.9, 46.34], [3.17, 10.39, 44.96], [3.17, 7.42, 43.77], [3.17, 10.39, 41.55], [3.17, 7.41, 40.39], [1.71, 8.91, 39.03], [4.63, 8.91, 39.03], [3.17, 10.32, 37.66], [3.18, 7.46, 36.29]], "largest_force_eV_per_A": 0.07}, "notes_on_the_results": {"warnings": ["The slab of CaNb₂O₄ carries a field, by which its levels are put 0.12 eV higher at the interface than in its middle. The values are less sure for that.", "Alone, the slab of CaNb₂O₄ has states deep in its gap, as a face that isn't fully reconstructed does. Its bare levels, the dipole and the work may therefore be far from a real surface's, and so may the line-up where the crystals hardly bond."]}, "run_times": ["structure search with the learned potential PET-MAD and D3 (212 atoms): 376 s on 16 vCPUs (AMD EPYC).", "r²SCAN+rVV10 potentials and edges of a bulk crystal in our DFT code, 2 runs (6 to 28 atoms): 4 to 12 s each on 16 vCPUs (AMD EPYC, Intel Xeon).", "HSE06 band edges of a bulk crystal in our DFT code (28 atoms): 9 s on 60 vCPUs (AMD EPYC).", "HSE06 band edges of a bulk crystal in our DFT code (6 atoms): 7 s on 16 vCPUs (AMD EPYC).", "r²SCAN+rVV10 relaxation of a slab in our DFT code, 5 runs (72 to 212 atoms): 88 to 2,233 s each on 16 vCPUs (AMD EPYC, Intel Xeon).", "r²SCAN+rVV10 single point of a slab in our DFT code, 5 runs (72 to 212 atoms): 34 to 419 s each on 16 vCPUs (Intel Xeon)."]}